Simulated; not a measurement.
{"reaction": "TiBr3Cl + HCl → TiBr2Cl2 + HBr", "what": "Protolysis in the gas: the Cl of HCl takes the place of Br on Ti, and that leaves with its H.", "about": "One reaction of two uncharged molecules in the gas. The first is a precursor for atomic layer or chemical vapour deposition, a fragment of one or the product of its earlier exchanges, and the other a co-reactant, etchant, by-product or radical that it may meet. Such reactions run where doses overlap, and are only analogues of those on a surface. The reaction was listed by rule, so the same pair may react faster in another way, and its molecules may never have been made. Each is taken as a monomer, though some, such as BH3 and many of Al's, dimerise. Formulas show which atoms are joined, and no multiple bonds.", "method": {"program": "PySCF 2.15.1, in Gaussian basis sets with density fitting. Elements beyond Kr have scalar-relativistic core potentials, and lighter ones no relativity.", "search": "The learned potential OrbMol-v2 searched each molecule's shapes, conformers and spins. It sought the path from random guesses with the bonds half made, and by drawing the free molecules together, and followed each saddle down on both sides. Isomers of one complex are taken to interconvert freely.", "structures": "The lowest few forms of each molecule and the lowest path's saddles were relaxed in ωB97X-D3(BJ), in def2-TZVP with def2-SVP on C and H. So were that path's intermediates, and the reactants' complex and the deepest one where the potential binds them by over 34 kJ/mol, in one whole spin. That functional also gave the harmonic vibrations (by finite differences), the dipoles, the Mayer bond orders and the Hirshfeld charges, whose free atoms are spherical, spin-restricted Hartree–Fock ones.", "energies": "Single points on those structures in def2-TZVPD, with no counterpoise correction. ωB97M-V is the main method, and each molecule has the spin that is lowest in it. Open shells are unrestricted, and so is a singlet saddle, pair's complex or molecule with a partly filled d shell, where ωB97X-D3(BJ) finds that lower. Those states were tested for stability only in that functional, from which the others start. The d⁰ molecules of Cr, Ru and Os were tested too, unless a doubt says otherwise, but are taken as open shells only where all four functionals prefer that by 8 kJ/mol or more, since exact exchange favours it. Other singlet molecules are restricted and untested. r²SCAN has no exact exchange, and usually puts barriers too low. Spin–orbit coupling is left out, but for the levels of free O, OH and halogen atoms, which are from separate first-order PBE0 runs in our DFT code.", "CCSD(T)": "On restricted Hartree–Fock orbitals with a frozen core, in def2-TZVPP, plus MP2's change on going to def2-QZVPP. It isn't extrapolated to a complete basis. Transition metals' outer s and p shells, and the d shells of Ga to Br and In to I, are correlated in these valence bases with no counterpoise correction, which overbinds their saddles and complexes (by up to 26 kJ/mol, or 39%, in a few tests in MP2).", "thermal_terms": "Ideal gases at 1 bar, of rigid rotors with unscaled harmonic vibrations, each in one conformer. The entropy of modes under about 100 cm⁻¹ is damped by Grimme's formula. All the methods share these terms.", "rates": "Transition-state theory from the free reactants over each saddle, with Eckart's tunnelling. That is in series with their meeting, as hard spheres 5 Å across, and with the products' parting, by detailed balance with such a meeting (or for a single product, with its falling apart at kT/h). They're forward rates, in the limit of high pressure, with any complex in a steady state. An error of 10 kJ/mol changes one eightfold at 300 °C. The shared entropies' error can be tenfold too, and isn't in the spread."}, "known_errors": ["Against measurements on small molecules, ωB97M-V missed three of our five marks. Its reaction enthalpies are off by 7 kJ/mol on average (8%) in 27 cases with no transition metal, which passed, and by 20 (24%) in 14 with one, which missed. Its 16 rates of abstraction are off threefold on average, which passed. Its 12 other rates are off twentyfold, and their changes between like cases by 106%, which missed. The worst are its only two of transition metals: Ti(NMe2)4 with NH3 is ten million times too slow, for no known reason, and Fe(CO)4 with H2, which changes spin, 20,000 times too fast. Its 20 activation energies are off by 7 kJ/mol (42%), which missed. In that order CCSD(T), which lacks that Ti case, is off by 6%, 16%, elevenfold, eightfold and 21%. Four more cases have no calculated rate. Nearly all the rates are of silanes and germanes, and none is of Mo, W, Ru, Rh or Ir, nor of an exchange between centres, a silylation, an addition to an oxo or a transfer of O.", "In 47 random cases with a rate, most of them small, a separate search from other random starts gave one over ten times higher in 1 (2%), by 300,000 times, and over ten times lower in 2.", "DFT refines only the potential's lowest saddle for a stage, unless that fails. "], "molecules": {"TiBr3Cl": {"spin": "singlet", "reacting_bonds": ["Ti–Br 2.30 Å, order 1.23"], "dipole_D": 0.17, "symmetry_number": 3}, "HCl": {"spin": "singlet", "reacting_bonds": ["H–Cl 1.28 Å, order 0.99"], "dipole_D": 1.26, "symmetry_number": 1}, "TiBr2Cl2": {"spin": "singlet", "reacting_bonds": ["Ti–Cl 2.15 Å, order 1.22"], "dipole_D": 0.2, "symmetry_number": 2}, "HBr": {"spin": "singlet", "reacting_bonds": ["H–Br 1.42 Å, order 0.99"], "dipole_D": 0.95, "symmetry_number": 1}}, "reaction_enthalpy_at_298_K_kJ_mol": {"ωB97M-V": -1.2, "PW6B95-D3(BJ)": 1.6, "PBE0-D3(BJ)": 1.4, "r²SCAN-D4": -0.1, "CCSD(T)": 3.7, "range": "4.9 kJ/mol, of values near zero", "signs": "too near zero to tell"}, "of_which_zero_point_kJ_mol": -0.7, "reaction_entropy_at_298_K_J_mol_K": 6.4, "ωB97M-V_reaction_free_energy_at_1_bar_kJ_mol": {"100 °C": -3.8, "200 °C": -4.7, "300 °C": -5.7, "400 °C": -6.7}, "paths": [{"whole_spin": "singlet", "tries": 192, "path": "The lowest found. A lower one may exist.", "stages": [{"saddle_between": "the reactants' complex and the products' complex, by descents in DFT", "imaginary_mode_cm-1": "472i", "enthalpy_over_the_free_reactants_at_298_K_kJ_mol": {"ωB97M-V": 59.7, "PW6B95-D3(BJ)": 51.9, "PBE0-D3(BJ)": 42.6, "r²SCAN-D4": 39.5, "CCSD(T)": 60.6, "range": "21.1 kJ/mol, 41% of their mean size", "signs": "agree"}, "of_which_zero_point_kJ_mol": -3.9, "entropy_at_298_K_J_mol_K": -130.7, "parting": ["Ti–Br 2.64 Å, order 0.65", "H–Cl 1.54 Å, order 0.46"], "forming": ["Ti–Cl 2.43 Å, order 0.69", "H–Br 1.68 Å, order 0.45"], "charge_on_the_first_reactants_atoms_e": -0.04, "structure_Å": "Ti 0.00 0.00 0.00; Br -2.01 -0.02 -1.13; Br 0.76 -2.12 -0.59; Br -0.88 1.98 1.50; Cl 1.40 1.25 -1.05; Cl 0.56 -0.62 2.28; H -0.12 0.75 2.36"}]}], "rates": {"°C": [100, 200, 300, 400], "log10_rate_constant_cm3_per_molecule_and_s": {"ωB97M-V": [-21.5, -19.6, -18.3, -17.3], "PW6B95-D3(BJ)": [-20.4, -18.7, -17.6, -16.7], "PBE0-D3(BJ)": [-19.1, -17.7, -16.7, -16.0], "r²SCAN-D4": [-18.7, -17.4, -16.4, -15.8], "CCSD(T)": [-21.6, -19.7, -18.4, -17.4], "range": [2.9, 2.3, 2.0, 1.6]}, "ωB97M-V_log10_chance_per_collision": [-12.1, -10.2, -9.0, -8.1], "ωB97M-V_limited_at_300_°C_by": "a saddle", "ωB97M-V_tunnelling_factor_at_the_highest_saddle": [1.2, 1.1, 1.1, 1.0]}, "run_times": ["search over shapes, conformers and spins, with the learned potential OrbMol-v2, 4 runs (2 to 5 atoms): 10 to 28 s each on 4 vCPUs (AMD EPYC).", "ωB97X-D3(BJ) relaxations and vibrations, and single points in four functionals, in PySCF, 2 runs (5 atoms): 245 to 336 s each on 8 vCPUs (AMD EPYC).", "ωB97X-D3(BJ) relaxations and vibrations, and single points in four functionals, in PySCF, 2 runs (2 atoms): 8 to 10 s each on 4 vCPUs (AMD EPYC).", "search for a reaction's path, with the learned potential OrbMol-v2, 2 runs (7 atoms): 139 to 248 s each on 16 vCPUs (AMD EPYC).", "ωB97X-D3(BJ) saddle search and vibrations, and single points in four functionals, in PySCF (7 atoms): 2,451 s on 8 vCPUs (AMD EPYC).", "CCSD(T) in a triple-zeta basis, and MP2 in that and a quadruple-zeta one, in PySCF, 3 runs (5 to 7 atoms): 563 to 1,897 s each on 16 vCPUs (AMD EPYC, Intel Xeon).", "CCSD(T) in a triple-zeta basis, and MP2 in that and a quadruple-zeta one, in PySCF, 2 runs (2 atoms): 4 to 6 s each on 4 vCPUs (AMD EPYC)."]}